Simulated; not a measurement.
{"reaction": "Al(CH3CH(CH3)O)(CH3)2 + Zn(C2H5)2 → Al(CH3CH(CH3)O)(C2H5)(CH3) + Zn(C2H5)(CH3)", "what": "Exchange of ligands in the gas: CH3 on Al changes places with C2H5 on the Zn of Zn(C2H5)2.", "abbreviations": {"CH3CH(CH3)O": "isopropoxide"}, "about": "One reaction of two uncharged molecules in the gas. The first is a precursor for atomic layer or chemical vapour deposition, a fragment of one or the product of its earlier exchanges, and the other a co-reactant, etchant, by-product or radical that it may meet. Such reactions run where doses overlap, and are only analogues of those on a surface. The reaction was listed by rule, so the same pair may react faster in another way, and its molecules may never have been made. Each is taken as a monomer, though some, such as BH3 and many of Al's, dimerise. Formulas show which atoms are joined, and no multiple bonds.", "method": {"program": "PySCF 2.15.1, in Gaussian basis sets with density fitting. Elements beyond Kr have scalar-relativistic core potentials, and lighter ones no relativity.", "search": "The learned potential OrbMol-v2 searched each molecule's shapes, conformers and spins. It sought the path from random guesses with the bonds half made, and by drawing the free molecules together, and followed each saddle down on both sides. Isomers of one complex are taken to interconvert freely.", "structures": "The lowest few forms of each molecule and the lowest path's saddles were relaxed in ωB97X-D3(BJ), in def2-TZVP with def2-SVP on C and H. So were that path's intermediates, and the reactants' complex and the deepest one where the potential binds them by over 34 kJ/mol, in one whole spin. That functional also gave the harmonic vibrations (by finite differences), the dipoles, the Mayer bond orders and the Hirshfeld charges, whose free atoms are spherical, spin-restricted Hartree–Fock ones.", "energies": "Single points on those structures in def2-TZVPD, with no counterpoise correction. ωB97M-V is the main method, and each molecule has the spin that is lowest in it. Open shells are unrestricted, and so is a singlet saddle, pair's complex or molecule with a partly filled d shell, where ωB97X-D3(BJ) finds that lower. Those states were tested for stability only in that functional, from which the others start. The d⁰ molecules of Cr, Ru and Os were tested too, unless a doubt says otherwise, but are taken as open shells only where all four functionals prefer that by 8 kJ/mol or more, since exact exchange favours it. Other singlet molecules are restricted and untested. r²SCAN has no exact exchange, and usually puts barriers too low. Spin–orbit coupling is left out, but for the levels of free O, OH and halogen atoms, which are from separate first-order PBE0 runs in our DFT code.", "CCSD(T)": "On restricted Hartree–Fock orbitals with a frozen core, in def2-TZVPP, plus MP2's change on going to def2-QZVPP. It isn't extrapolated to a complete basis. Transition metals' outer s and p shells, and the d shells of Ga to Br and In to I, are correlated in these valence bases with no counterpoise correction, which overbinds their saddles and complexes (by up to 26 kJ/mol, or 39%, in a few tests in MP2).", "thermal_terms": "Ideal gases at 1 bar, of rigid rotors with unscaled harmonic vibrations, each in one conformer. The entropy of modes under about 100 cm⁻¹ is damped by Grimme's formula. All the methods share these terms.", "rates": "Transition-state theory from the free reactants over each saddle, with Eckart's tunnelling. That is in series with their meeting, as hard spheres 5 Å across, and with the products' parting, by detailed balance with such a meeting (or for a single product, with its falling apart at kT/h). They're forward rates, in the limit of high pressure, with any complex in a steady state. An error of 10 kJ/mol changes one eightfold at 300 °C. The shared entropies' error can be tenfold too, and isn't in the spread."}, "known_errors": ["Against measurements on small molecules, ωB97M-V missed three of our five marks. Its reaction enthalpies are off by 7 kJ/mol on average (8%) in 27 cases with no transition metal, which passed, and by 20 (24%) in 14 with one, which missed. Its 16 rates of abstraction are off threefold on average, which passed. Its 12 other rates are off twentyfold, and their changes between like cases by 106%, which missed. The worst are its only two of transition metals: Ti(NMe2)4 with NH3 is ten million times too slow, for no known reason, and Fe(CO)4 with H2, which changes spin, 20,000 times too fast. Its 20 activation energies are off by 7 kJ/mol (42%), which missed. In that order CCSD(T), which lacks that Ti case, is off by 6%, 16%, elevenfold, eightfold and 21%. Four more cases have no calculated rate. Nearly all the rates are of silanes and germanes, and none is of Mo, W, Ru, Rh or Ir, nor of an exchange between centres, a silylation, an addition to an oxo or a transfer of O.", "In 47 random cases with a rate, most of them small, a separate search from other random starts gave one over ten times higher in 1 (2%), by 300,000 times, and over ten times lower in 2.", "DFT refines only the potential's lowest saddle for a stage, unless that fails. "], "molecules": {"Al(CH3CH(CH3)O)(CH3)2": {"spin": "singlet", "reacting_bonds": ["Al–C 1.95 Å, order 1.08"], "charges_e": ["Al +0.61"], "dipole_D": 0.99, "symmetry_number": 1}, "Zn(C2H5)2": {"spin": "singlet", "reacting_bonds": ["Zn–C 1.96 Å, order 0.97"], "charges_e": ["Zn +0.48"], "dipole_D": 0.13, "symmetry_number": 2}, "Al(CH3CH(CH3)O)(C2H5)(CH3)": {"spin": "singlet", "reacting_bonds": ["Al–C 1.95 Å, order 1.04"], "charges_e": ["Al +0.60"], "dipole_D": 0.93, "symmetry_number": 1}, "Zn(C2H5)(CH3)": {"spin": "singlet", "reacting_bonds": ["Zn–C 1.94 Å, order 1.01"], "charges_e": ["Zn +0.48"], "dipole_D": 0.09, "symmetry_number": 1}}, "reaction_enthalpy_at_298_K_kJ_mol": {"ωB97M-V": -2.5, "PW6B95-D3(BJ)": -2.0, "PBE0-D3(BJ)": -2.0, "r²SCAN-D4": -0.9, "CCSD(T)": 0.1, "range": "2.6 kJ/mol, of values near zero", "signs": "too near zero to tell"}, "of_which_zero_point_kJ_mol": -0.2, "reaction_entropy_at_298_K_J_mol_K": -7.4, "ωB97M-V_reaction_free_energy_at_1_bar_kJ_mol": {"100 °C": 0.3, "200 °C": 1.1, "300 °C": 1.8, "400 °C": 2.6}, "paths": [{"whole_spin": "singlet", "tries": 88, "path": "The lowest found. A lower one may exist.", "stages": [{"no_barrier": "On the potential the free products can fall together into the reactants' complex with no barrier. ωB97X-D3(BJ) single points at 22 places on that approach, from +5 to -108 kJ/mol over those molecules in their lowest spins, show none over 4 kJ/mol, though one between two of them wouldn't show, and that functional and basis tend to bind more than ωB97M-V does."}], "lowest_complexes_found": [{"what": "the products' complex", "enthalpy_over_the_free_reactants_at_298_K_kJ_mol": {"ωB97M-V": -89.3, "PW6B95-D3(BJ)": -91.1, "PBE0-D3(BJ)": -89.5, "r²SCAN-D4": -91.6, "range": "2.3 kJ/mol, 3% of their mean size", "signs": "agree"}, "entropy_at_298_K_J_mol_K": -214.6, "parting": ["Al–C 2.15 Å, order 0.57", "Zn–C 3.55 Å, order 0.00"], "forming": ["Al–C 1.97 Å, order 1.02", "Zn–C 2.15 Å, order 0.59"], "other_bonds_between_the_two": ["O–Zn 1.99 Å, order 0.40"], "charge_on_the_first_reactants_atoms_e": -0.05}, {"what": "the reactants' complex", "enthalpy_over_the_free_reactants_at_298_K_kJ_mol": {"ωB97M-V": -85.8, "PW6B95-D3(BJ)": -85.3, "PBE0-D3(BJ)": -88.4, "r²SCAN-D4": -90.4, "range": "5.1 kJ/mol, 6% of their mean size", "signs": "agree"}, "entropy_at_298_K_J_mol_K": -209.2, "parting": ["Al–C 1.97 Å, order 1.11", "Zn–C 2.18 Å, order 0.50"], "forming": ["Al–C 2.14 Å, order 0.57", "Zn–C 3.85 Å, order 0.00"], "other_bonds_between_the_two": ["O–Zn 1.95 Å, order 0.44"], "charge_on_the_first_reactants_atoms_e": -0.16}]}], "rates": {"no_saddle": "The methods enter only by the reaction's free energy, so their agreement says nothing of the rate's error.", "°C": [100, 200, 300, 400], "log10_rate_constant_cm3_per_molecule_and_s": {"ωB97M-V": [-9.9, -9.9, -9.8, -9.8], "PW6B95-D3(BJ)": [-9.9, -9.9, -9.9, -9.9], "PBE0-D3(BJ)": [-9.9, -9.9, -9.9, -9.9], "r²SCAN-D4": [-10.0, -10.0, -9.9, -9.9], "CCSD(T)": [-10.1, -10.0, -10.0, -10.0], "range": [0.2, 0.1, 0.2, 0.2]}, "ωB97M-V_log10_chance_per_collision": [-0.3, -0.4, -0.4, -0.4], "ωB97M-V_limited_at_300_°C_by": "the products' parting, so this is only a ceiling, and the need to line up can make the real rate far lower"}, "run_times": ["search over shapes, conformers and spins, with the learned potential OrbMol-v2, 4 runs (12 to 23 atoms): 16 to 86 s each on 4 vCPUs (AMD EPYC, Intel Xeon).", "ωB97X-D3(BJ) relaxations and vibrations, and single points in four functionals, in PySCF, 3 runs (15 to 23 atoms): 303 to 1,286 s each on 8 vCPUs (AMD EPYC).", "ωB97X-D3(BJ) relaxations and vibrations, and single points in four functionals, in PySCF (12 atoms): 303 s on 4 vCPUs (Intel Xeon).", "search for a reaction's path, with the learned potential OrbMol-v2 (35 atoms): 2,671 s on 16 vCPUs (AMD EPYC).", "ωB97X-D3(BJ) single points along a path, in PySCF (35 atoms): 580 s on 16 vCPUs (AMD EPYC).", "ωB97X-D3(BJ) relaxation of a complex, its vibrations, and single points in four functionals, in PySCF, 2 runs (35 atoms): 4,166 to 4,928 s each on 16 vCPUs (AMD EPYC).", "CCSD(T) in a triple-zeta basis, and MP2 in that and a quadruple-zeta one, in PySCF, 2 runs (15 to 20 atoms): 1,568 to 2,099 s each on 16 vCPUs (AMD EPYC, Intel Xeon).", "CCSD(T) in a triple-zeta basis, and MP2 in that and a quadruple-zeta one, in PySCF (23 atoms): 2,779 s on 32 vCPUs (AMD EPYC).", "CCSD(T) in a triple-zeta basis, and MP2 in that and a quadruple-zeta one, in PySCF (12 atoms): 575 s on 8 vCPUs (AMD EPYC)."]}